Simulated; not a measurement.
{"formula": "FrRbAg2Te2", "space_group": "P-3m1", "property": "band gap", "method": {"name": "HSE06, without phonons or spin–orbit coupling, but for the values that name the coupling", "program": "dft", "known_error": "In our tests on 80 compounds of Cu or Ag, HSE06 missed the measured gap by 0.35 eV on average, and was usually too narrow."}, "notes": ["The change that spin–orbit coupling makes to the gap is from HSE06 made self-consistent with it.", "The remaining notes are on the crystal's structure and ground state.", "Nearly all the compounds of Fr from which the hull is built are copies of like elements' compounds, so a missing competing phase is likelier than usual."], "structure": {"cell": {"a": 4.807, "c": 10.685}, "sites": [["Fr", "1a", 0, 0, 0], ["Rb", "1b", 0, 0, 0.5], ["Ag", "2d", "1/3", "2/3", 0.266], ["Te", "2d", "1/3", "2/3", 0.7343]], "relaxed_in": "r²SCAN+rVV10", "starting_structure": "a guess, made by putting other elements into another crystal's structure, with its cell estimated from like compounds, by learned potentials and a fit to DFT's volumes"}, "values": {"band_gap_eV": 1.3, "gap_type": "direct", "valence_top_at": "Γ", "conduction_bottom_at": "Γ", "least_direct_gap_eV": 1.3, "band_gap_with_spin_orbit_eV": 1.09, "least_direct_gap_with_spin_orbit_eV": 1.09}, "ground_state": {"method": "r²SCAN+rVV10", "program": "dft", "energy_above_hull_meV_per_atom": 0, "band_gap_eV": 0.85, "band_gap_with_spin_orbit_eV": 0.69, "magnetic_order": "none"}, "run_times": {"this_property": ["HSE06 single point, 3 runs (6 atoms): from 9 s (36 k-points) to 26 s (72 k-points) on 16 vCPUs (Intel Xeon), summing to 52 s.", "HSE06+SOC single point (6 atoms, 36 k-points): 4.6 min on 32 vCPUs (AMD EPYC).", "Together these used 2.7 vCPU-hours."]}}